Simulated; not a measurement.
{"material": "F-43m InSb(111)A on R-3c Al₂O₃(0001)", "family": "junctions of semiconductors and insulators", "design": {"substrate": "Al2O3", "film": "InSb", "fit": 1}, "method": "One abrupt interface between two stoichiometric slabs in vacuum, at 0 K, with the film strained to the substrate. Indices are on the axes of each space group's standard setting. Each crystal was relaxed beforehand in r²SCAN+rVV10 in VASP. The learned potential PET-MAD ranked its faces and endings, and with D3 chose the arrangement, and but for magnetic metals and some other magnets set the film's thinning and inner displacements and each slab's far face, which DFT holds as they are. r²SCAN+rVV10 in our DFT code (PAW, 480 eV, dipole correction) relaxed up to 6 Å on each side of the interface, and the same atoms of each slab alone, for up to three pairs of endings. The values are those of the pair with the highest work of separation less the cost of its two cuts, which is the potential's less what the bare slabs gain in DFT. Band edges are those of the unstrained bulk crystals in HSE06, plus any spin–orbit shift, lined up by the atoms' potentials in each slab's middle, and followed to the interface along any field there. The spin–orbit shifts of InSb are HSE06's own, on that build. They're how far the whole zone's edges move, against the mean potential, when the coupling is turned on. A bare slab's levels follow its field only until a band edge reaches the Fermi level, but the dipole follows it all the way, as the joined cell's levels do.", "check_against_measurements": {"summary": "The valence offsets were compared with published measurements on 103 pairs, whatever face was measured, and the conduction offsets on 40, many of them derived from measured gaps. They were 0.91 and 0.93 eV off (root mean square). Half of the valence offsets were within 0.38 eV, but 19 missed by over 1 eV, and the worst by 3.9 eV. Sorted afterwards, those with a face that is said to be made neutral by a partly filled plane, or with a warning of a field, did no better than predicting no change, and those with a gap of over 6 eV were about 1.2 eV off. The work and the dipole are unchecked. About a fifth of the library was added after this comparison: most of its magnets, ordered alloys and semimetals, every crystal of over 24 atoms, and those with Pr, Nd or a noble gas.", "properties": {"valence offset": {"bar": "missed, with a mean error in a change of 0.92 eV, against a bar of 0.35 and 1.76 for predicting no change", "least_change_taken_as_resolved": "0.95 eV"}, "conduction offset": {"bar": "missed, with a mean error in a change of 0.70 eV, against a bar of 0.35 and 1.42 for predicting no change", "least_change_taken_as_resolved": "0.95 eV"}}}, "known_limit": "Our DFT code often warns that a k-mesh, which is shifted off Γ, lacks the crystal's symmetry. For 107 bulk crystals with that warning, the HSE06 gaps were within 0.1 eV of VASP's. Its effect on the slabs is untested.", "warnings": ["Nothing tests how far the two crystals would react in time, or whether this interface could be grown. Other faces, endings or oxygen contents can give very different values."], "caution": "Some of these results are doubtful; see the notes after them.", "substrate": {"formula": "Al2O3", "space_group": "R-3c", "lattice_lengths_A": [4.749, 4.749, 12.952], "face": "(0001)", "cells_in_the_ending": 1, "outer_planes_before_relaxing": "Al, O₃ at 0.8 Å, Al at 1.7 Å, Al at 2.2 Å", "on_the_relaxed_bare_face": "each element's outermost atom lies at a depth of 0.0 Å for Al and 0.2 Å for O", "hse06_gap_eV": 8.2, "r2scan_rvv10_gap_without_spin_orbit_coupling_eV": 7.18, "spin_orbit_coupling_included": false, "bare_ionisation_energy_eV": 7.6, "bare_electron_affinity_eV": -0.6}, "film": {"formula": "InSb", "space_group": "F-43m", "lattice_lengths_A": [6.528, 6.528, 6.528], "face": "(111)A", "cells_in_the_ending": 4, "outer_planes_before_relaxing": "In₃, Sb₄ at 0.9 Å", "on_the_relaxed_bare_face": "each element's outermost atom lies at a depth of 0.0 Å for In and 0.0 Å for Sb", "note": "The lattice lengths are the unstrained crystal's, and the bare levels the strained film's.", "hse06_gap_eV": 0.06, "r2scan_rvv10_gap_without_spin_orbit_coupling_eV": 0.09, "spin_orbit_coupling_included": true, "bare_ionisation_energy_eV": null, "bare_electron_affinity_eV": null}, "fit": "4 cells of InSb(111)A on 4 of Al₂O₃(0001), with [01-1] along [1-210], in 78.1 Å² and 208 atoms; the film is strained by +2.9% and +2.9% in the plane and −1.6% along its normal", "values": {"valence_offset_eV": 2.81, "conduction_offset_eV": -5.33, "work_of_separation_J_per_m2": 0.9, "shortest_distance_across_A": 2.39, "interface_dipole_eV": -0.43, "alignment": "straddling (type I), with the lower conduction edge in InSb and the higher valence edge in InSb"}, "standard_errors": {}, "definitions": {"valence_offset_eV": "The film's valence edge less the substrate's.", "conduction_offset_eV": "The film's conduction edge less the substrate's.", "work_of_separation_J_per_m2": "The energy to part the interface into two relaxed slabs, with the film still strained.", "shortest_distance_across_A": "The shortest distance between an atom of the substrate and one of the film.", "interface_dipole_eV": "How far joining raises the film's levels against the substrate's, from where a common vacuum level puts them."}, "search": ["the learned potential PET-MAD, with D3's dispersion, relaxed 32 placings of 2 pairs of endings, and has a work of separation of 0.87 J/m² for this one", "Al₂O₃ ends, before relaxing and in one cell of its face, in Al, O₃ at 0.8 Å, Al at 1.7 Å, Al at 2.2 Å", "InSb(111)A is made neutral by a partly filled outer plane, and ends, before relaxing and in 4 cells of its face, in In₃, Sb₄ at 0.9 Å"], "other_endings": ["in the same DFT with InSb ending in Sb, In₄ at 2.8 Å, which ranks 0.69 J/m² behind: valence offset +3.02 eV, conduction offset −5.11 eV, dipole −0.09 eV and work of separation 0.37 J/m², with Sb–Al nearest across (its joined cell's furthest atom, of Sb, moved 2.77 Å; less sure, for a rearranged joined cell and a rearranged bare slab)"], "bonding": "shortest distance across 2.39 Å (In–O, the film's atom first); contacts within 1.17 times their covalent radii and 0.7 Å of both atoms' shortest: In–O 2.6 per nm² at 2.39–2.41 Å, Sb–Al 5.1 per nm² at 2.68–2.80 Å, In–Al 3.8 per nm² at 2.99–3.07 Å", "structure": {"cell_A": [[9.498, 0.0, 0.0], [-4.749, 8.226, 0.0], [0.0, 0.0, 53.76]], "symbols": "Al O O O Al Al O O O Al Al O O O Al Al O O O Al Al O O O Al Al O O O Al Al O O O Al Al O O O Al Al O O O Al Al O O O Al Al O O O Al Al O O O Al Al O O O Al Al O O O Al Al O O O Al Al O O O Al Al O O O Al Al O O O Al Al O O O Al Al O O O Al Al O O O Al Al O O O Al Al O O O Al Al O O O Al Al O O O Al Al O O O Al Al O O O Al Al O O O Al Al O O O Al Al O O O Al Al O O O Al Al O O O Al In Sb Sb Sb Sb In In In In Sb Sb Sb Sb In In In In Sb Sb Sb Sb In In In In Sb Sb Sb Sb In In In In Sb Sb Sb Sb In In In In Sb Sb Sb Sb In In In", "substrate_atoms": 160, "positions_from_the_learned_potential_A": [[0.0, 2.74, 7.13], [0.8, 1.27, 7.33], [0.87, 4.17, 7.33], [3.07, 2.78, 7.33], [2.37, 1.37, 8.21], [7.12, 4.11, 8.47], [1.64, 0.09, 9.47], [3.85, 1.37, 9.47], [1.63, 2.65, 9.47], [0.0, 2.74, 10.35], [2.37, 1.37, 10.8], [0.73, 4.0, 11.65], [-1.45, 2.74, 11.65], [0.73, 1.48, 11.65], [2.37, 4.11, 12.49], [0.0, 2.74, 12.97], [1.65, 2.85, 13.81], [-0.92, 4.11, 13.81], [4.02, 1.26, 13.81], [2.37, 1.37, 14.65], [0.0, 0.0, 15.13], [3.1, 2.63, 15.97], [0.92, 1.37, 15.97], [3.1, 0.11, 15.97], [-0.0, 2.74, 16.81], [2.37, 1.37, 17.29], [-0.73, 1.48, 18.13], [1.45, 2.74, 18.13], [-0.73, 4.0, 18.13], [2.37, 4.11, 18.97], [0.0, 2.75, 19.45], [0.72, 1.27, 20.31], [0.9, 4.14, 20.29], [3.1, 2.82, 20.29], [2.36, 1.36, 21.29], [-4.72, 8.22, 21.56], [1.6, 0.07, 22.45], [3.9, 1.34, 22.58], [1.67, 2.68, 22.39], [0.03, 2.75, 22.89], [-2.37, 6.86, 7.13], [-1.57, 5.38, 7.33], [3.25, 0.06, 7.33], [0.7, 6.89, 7.33], [0.0, 5.48, 8.21], [4.75, 8.23, 8.47], [-0.74, 4.2, 9.47], [1.48, 5.48, 9.47], [-0.74, 6.76, 9.47], [-2.37, 6.85, 10.35], [-0.0, 5.48, 10.8], [-1.65, 8.11, 11.65], [-3.83, 6.85, 11.65], [-1.65, 5.6, 11.65], [-0.0, 8.23, 12.49], [-2.37, 6.85, 12.97], [-0.73, 6.97, 13.81], [-3.29, 8.23, 13.81], [1.65, 5.37, 13.81], [-0.0, 5.48, 14.65], [-2.37, 4.11, 15.13], [0.73, 6.74, 15.97], [-1.45, 5.48, 15.97], [0.73, 4.22, 15.97], [-2.37, 6.85, 16.81], [0.0, 5.48, 17.29], [-3.1, 5.6, 18.13], [-0.92, 6.85, 18.13], [-3.1, 8.11, 18.13], [-0.0, 8.22, 18.99], [-2.37, 6.85, 19.46], [-1.63, 5.37, 20.27], [3.28, 0.02, 20.31], [0.75, 6.95, 20.32], [-0.03, 5.48, 21.28], [-2.37, 4.1, 21.55], [-0.79, 4.18, 22.43], [1.47, 5.4, 22.54], [-0.74, 6.8, 22.41], [-2.41, 6.8, 22.92], [4.75, 2.74, 7.13], [5.55, 1.27, 7.33], [5.62, 4.17, 7.33], [7.82, 2.78, 7.33], [7.12, 1.37, 8.21], [2.37, 4.11, 8.47], [6.39, 0.09, 9.47], [8.6, 1.37, 9.47], [6.38, 2.65, 9.47], [4.75, 2.74, 10.35], [7.12, 1.37, 10.8], [5.48, 4.0, 11.65], [3.29, 2.74, 11.65], [5.48, 1.48, 11.65], [7.12, 4.11, 12.49], [4.75, 2.74, 12.97], [6.4, 2.85, 13.81], [3.83, 4.11, 13.81], [8.77, 1.26, 13.81], [7.12, 1.37, 14.65], [4.75, 0.0, 15.13], [7.85, 2.63, 15.97], [5.67, 1.37, 15.97], [7.85, 0.11, 15.97], [4.75, 2.74, 16.81], [7.12, 1.37, 17.29], [4.02, 1.48, 18.13], [6.2, 2.74, 18.13], [4.02, 4.0, 18.13], [7.12, 4.12, 18.97], [4.74, 2.74, 19.45], [5.47, 1.26, 20.32], [5.66, 4.11, 20.27], [7.86, 2.82, 20.29], [7.11, 1.37, 21.24], [-0.0, 8.22, 21.6], [6.35, 0.08, 22.51], [8.6, 1.3, 22.54], [6.42, 2.67, 22.38], [4.79, 2.83, 22.9], [2.38, 6.86, 7.13], [3.18, 5.38, 7.33], [8.0, 0.06, 7.33], [5.45, 6.89, 7.33], [4.75, 5.48, 8.21], [0.0, 8.23, 8.47], [4.01, 4.2, 9.47], [6.23, 5.48, 9.47], [4.01, 6.76, 9.47], [2.37, 6.85, 10.35], [4.75, 5.48, 10.8], [3.1, 8.11, 11.65], [0.92, 6.85, 11.65], [3.1, 5.6, 11.65], [4.75, 8.23, 12.49], [2.37, 6.85, 12.97], [4.02, 6.97, 13.81], [1.45, 8.23, 13.81], [6.4, 5.37, 13.81], [4.75, 5.48, 14.65], [2.37, 4.11, 15.13], [5.48, 6.74, 15.97], [3.29, 5.48, 15.97], [5.48, 4.22, 15.97], [2.37, 6.85, 16.81], [4.75, 5.48, 17.29], [1.65, 5.6, 18.13], [3.83, 6.85, 18.13], [1.65, 8.11, 18.13], [-4.75, 8.22, 18.97], [2.37, 6.85, 19.45], [3.1, 5.38, 20.29], [8.02, 0.03, 20.3], [5.48, 6.96, 20.27], [4.76, 5.47, 21.27], [2.37, 4.1, 21.55], [3.93, 4.22, 22.4], [6.25, 5.4, 22.4], [4.06, 6.81, 22.36], [2.43, 6.81, 22.84], [5.08, 5.43, 46.63], [5.09, 5.44, 43.69], [2.72, 1.31, 44.07], [7.45, 1.31, 44.06], [0.34, 5.45, 44.07], [-1.94, 4.01, 43.1], [0.33, 8.18, 43.12], [0.34, 0.07, 43.1], [2.61, 4.0, 43.1], [-2.05, 4.07, 40.25], [0.33, 8.18, 40.25], [-4.42, 8.18, 40.25], [2.7, 4.07, 40.25], [0.33, 2.7, 39.37], [2.7, 6.81, 39.37], [-2.05, 6.81, 39.37], [5.08, 2.7, 39.37], [0.33, 2.7, 36.54], [2.7, 6.81, 36.54], [-2.05, 6.81, 36.54], [5.08, 2.7, 36.54], [2.7, 1.33, 35.67], [5.08, 5.44, 35.67], [0.33, 5.44, 35.67], [7.45, 1.33, 35.67], [2.7, 1.33, 32.84], [5.08, 5.44, 32.84], [0.33, 5.44, 32.84], [7.45, 1.33, 32.84], [0.33, 8.18, 31.96], [-2.05, 4.07, 31.96], [2.7, 4.07, 31.96], [-4.42, 8.18, 31.96], [0.23, 8.17, 29.14], [-2.1, 4.03, 29.14], [2.65, 4.11, 29.12], [-4.51, 8.16, 29.13], [2.58, 6.86, 28.18], [0.29, 2.67, 28.31], [5.0, 2.69, 28.28], [-2.14, 6.77, 28.28], [3.39, 6.66, 25.45], [0.76, 2.55, 25.5], [5.54, 2.93, 25.49], [-1.69, 6.65, 25.5], [3.3, 1.17, 24.89], [7.5, 1.09, 24.58], [0.81, 5.38, 24.93]], "relaxed_positions_A": [[0.0, 2.74, 7.13], [0.8, 1.27, 7.33], [0.87, 4.17, 7.33], [3.07, 2.78, 7.33], [2.37, 1.37, 8.21], [7.12, 4.11, 8.47], [1.64, 0.09, 9.47], [3.85, 1.37, 9.47], [1.63, 2.65, 9.47], [0.0, 2.74, 10.35], [2.37, 1.37, 10.8], [0.73, 4.0, 11.65], [-1.45, 2.74, 11.65], [0.73, 1.48, 11.65], [2.37, 4.11, 12.49], [0.0, 2.74, 12.97], [1.65, 2.85, 13.81], [-0.92, 4.11, 13.81], [4.02, 1.26, 13.81], [2.37, 1.37, 14.65], [0.0, 0.0, 15.13], [3.1, 2.63, 15.97], [0.92, 1.37, 15.97], [3.1, 0.11, 15.97], [0.0, 2.74, 16.81], [2.37, 1.37, 17.29], [-0.73, 1.48, 18.13], [1.45, 2.74, 18.13], [-0.73, 4.0, 18.13], [2.38, 4.11, 18.96], [0.0, 2.75, 19.44], [0.73, 1.27, 20.32], [0.9, 4.13, 20.3], [3.11, 2.82, 20.29], [2.37, 1.36, 21.28], [-4.72, 8.22, 21.56], [1.6, 0.07, 22.45], [3.9, 1.34, 22.57], [1.67, 2.68, 22.4], [0.03, 2.74, 22.88], [-2.37, 6.86, 7.13], [-1.57, 5.38, 7.33], [3.25, 0.06, 7.33], [0.7, 6.89, 7.33], [0.0, 5.48, 8.21], [4.75, 8.23, 8.47], [-0.74, 4.2, 9.47], [1.48, 5.48, 9.47], [-0.74, 6.76, 9.47], [-2.37, 6.85, 10.35], [-0.0, 5.48, 10.8], [-1.65, 8.11, 11.65], [-3.83, 6.85, 11.65], [-1.65, 5.6, 11.65], [0.0, 8.23, 12.49], [-2.37, 6.85, 12.97], [-0.73, 6.97, 13.81], [-3.29, 8.23, 13.81], [1.65, 5.37, 13.81], [0.0, 5.48, 14.65], [-2.37, 4.11, 15.13], [0.73, 6.74, 15.97], [-1.45, 5.48, 15.97], [0.73, 4.22, 15.97], [-2.37, 6.85, 16.81], [0.0, 5.48, 17.29], [-3.1, 5.6, 18.13], [-0.92, 6.85, 18.13], [-3.1, 8.11, 18.13], [-0.0, 8.22, 18.98], [-2.37, 6.85, 19.45], [-1.63, 5.37, 20.28], [3.29, 0.02, 20.31], [0.75, 6.95, 20.33], [-0.03, 5.48, 21.28], [-2.36, 4.1, 21.55], [-0.79, 4.18, 22.44], [1.47, 5.4, 22.53], [-0.73, 6.8, 22.42], [-2.41, 6.79, 22.92], [4.75, 2.74, 7.13], [5.55, 1.27, 7.33], [5.62, 4.17, 7.33], [7.82, 2.78, 7.33], [7.12, 1.37, 8.21], [2.37, 4.11, 8.47], [6.39, 0.09, 9.47], [8.6, 1.37, 9.47], [6.38, 2.65, 9.47], [4.75, 2.74, 10.35], [7.12, 1.37, 10.8], [5.48, 4.0, 11.65], [3.29, 2.74, 11.65], [5.48, 1.48, 11.65], [7.12, 4.11, 12.49], [4.75, 2.74, 12.97], [6.4, 2.85, 13.81], [3.83, 4.11, 13.81], [8.77, 1.26, 13.81], [7.12, 1.37, 14.65], [4.75, 0.0, 15.13], [7.85, 2.63, 15.97], [5.67, 1.37, 15.97], [7.85, 0.11, 15.97], [4.75, 2.74, 16.81], [7.12, 1.37, 17.29], [4.02, 1.48, 18.13], [6.2, 2.74, 18.13], [4.02, 4.0, 18.13], [7.12, 4.12, 18.96], [4.75, 2.74, 19.44], [5.48, 1.26, 20.33], [5.66, 4.11, 20.28], [7.86, 2.82, 20.29], [7.12, 1.37, 21.22], [-0.01, 8.22, 21.6], [6.35, 0.08, 22.52], [8.6, 1.3, 22.52], [6.44, 2.66, 22.4], [4.79, 2.83, 22.87], [2.38, 6.86, 7.13], [3.18, 5.38, 7.33], [8.0, 0.06, 7.33], [5.45, 6.89, 7.33], [4.75, 5.48, 8.21], [0.0, 8.23, 8.47], [4.01, 4.2, 9.47], [6.23, 5.48, 9.47], [4.01, 6.76, 9.47], [2.37, 6.85, 10.35], [4.75, 5.48, 10.8], [3.1, 8.11, 11.65], [0.92, 6.85, 11.65], [3.1, 5.6, 11.65], [4.75, 8.23, 12.49], [2.37, 6.85, 12.97], [4.02, 6.97, 13.81], [1.45, 8.23, 13.81], [6.4, 5.37, 13.81], [4.75, 5.48, 14.65], [2.37, 4.11, 15.13], [5.48, 6.74, 15.97], [3.29, 5.48, 15.97], [5.48, 4.22, 15.97], [2.37, 6.85, 16.81], [4.75, 5.48, 17.29], [1.65, 5.6, 18.13], [3.83, 6.85, 18.13], [1.65, 8.11, 18.13], [-4.75, 8.22, 18.96], [2.38, 6.85, 19.44], [3.1, 5.38, 20.3], [8.02, 0.02, 20.3], [5.48, 6.95, 20.27], [4.76, 5.47, 21.27], [2.37, 4.09, 21.54], [3.93, 4.22, 22.4], [6.25, 5.4, 22.4], [4.06, 6.81, 22.37], [2.44, 6.81, 22.82], [5.04, 5.42, 46.64], [5.05, 5.43, 43.71], [2.69, 1.3, 44.08], [7.41, 1.3, 44.08], [0.3, 5.44, 44.08], [-1.97, 4.0, 43.12], [0.3, 8.17, 43.14], [0.3, 0.06, 43.12], [2.57, 3.99, 43.12], [-2.08, 4.06, 40.27], [0.29, 8.17, 40.27], [-4.46, 8.17, 40.27], [2.67, 4.06, 40.27], [0.29, 2.69, 39.39], [2.67, 6.8, 39.39], [-2.08, 6.8, 39.39], [5.04, 2.69, 39.39], [0.29, 2.69, 36.56], [2.67, 6.8, 36.56], [-2.08, 6.8, 36.56], [5.04, 2.69, 36.56], [2.67, 1.32, 35.68], [5.04, 5.43, 35.68], [0.29, 5.43, 35.68], [7.42, 1.32, 35.68], [2.67, 1.32, 32.85], [5.04, 5.43, 32.85], [0.29, 5.43, 32.85], [7.42, 1.32, 32.85], [0.29, 8.17, 31.97], [-2.08, 4.06, 31.97], [2.67, 4.06, 31.97], [-4.46, 8.17, 31.97], [0.21, 8.12, 29.14], [-2.15, 4.0, 29.14], [2.64, 4.08, 29.13], [-4.54, 8.14, 29.14], [2.57, 6.82, 28.16], [0.27, 2.66, 28.34], [4.97, 2.61, 28.27], [-2.18, 6.75, 28.29], [3.39, 6.67, 25.45], [0.68, 2.62, 25.51], [5.46, 3.05, 25.51], [-1.7, 6.74, 25.5], [3.2, 1.27, 24.87], [7.35, 1.11, 24.55], [0.77, 5.43, 24.89]], "largest_force_eV_per_A": 0.059}, "notes_on_the_results": {"warnings": ["The slab of InSb carries a field, by which its levels are put 0.33 eV lower at the interface than in its middle. The values are less sure for that.", "Alone, the slab of InSb has states deep in its gap, as a face that isn't fully reconstructed does. Its bare levels, the dipole and the work may therefore be far from a real surface's, and so may the line-up where the crystals hardly bond.", "Spin–orbit coupling may close or invert InSb's gap, so its edges may be out by a few tenths of an eV.", "The joined cell has next to no gap in r²SCAN, so the offsets depend on how the states there are filled.", "The comparison with measurements had no search of the whole zone, and took every spin–orbit shift from r²SCAN, so it doesn't test how the edges of InSb are found here."], "why_null": "Values of bare_ionisation_energy_eV and bare_electron_affinity_eV that aren't known to be sound are left out."}, "run_times": ["structure search with the learned potential PET-MAD and D3 (208 atoms): 568 s on 16 vCPUs (Intel Xeon).", "r²SCAN+rVV10 potentials and edges of a bulk crystal in our DFT code, 2 runs (2 to 10 atoms): 5 to 8 s each on 16 vCPUs (AMD EPYC).", "HSE06 band edges of a bulk crystal in our DFT code, 2 runs (2 to 10 atoms): 6 to 20 s each on 16 vCPUs (AMD EPYC, Intel Xeon).", "r²SCAN+rVV10 relaxation of a slab in our DFT code, 5 runs (48 to 208 atoms): 41 to 519 s each on 16 vCPUs (AMD EPYC, Intel Xeon).", "r²SCAN+rVV10 single point of a slab in our DFT code, 5 runs (48 to 208 atoms): 48 to 499 s each on 16 vCPUs (AMD EPYC).", "HSE06 band edges of Al₂O₃, at listed points and over the zone, in our DFT code (10 atoms): 9 s on 16 vCPUs (AMD EPYC).", "HSE06 band edges of InSb, at listed points and over the zone, in our DFT code (2 atoms): 8 s on 16 vCPUs (AMD EPYC).", "HSE06 band edges of InSb over the zone, without and with spin–orbit coupling, each started from r²SCAN, in our DFT code (2 atoms): 74 s on 16 vCPUs (Intel Xeon)."]}